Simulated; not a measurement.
{"material": "Cmce FeSi₂(110) on Fm-3m PbSe(111)", "family": "junctions of semiconductors and insulators", "design": {"substrate": "PbSe", "film": "FeSi2", "fit": 1}, "method": "One abrupt interface between two stoichiometric slabs in vacuum, at 0 K, with the film strained to the substrate. Indices are on the axes of each space group's standard setting. Each crystal was relaxed beforehand in r²SCAN+rVV10 in VASP. The learned potential PET-MAD ranked its faces and endings, and with D3 chose the arrangement, and but for magnetic metals and some other magnets set the film's thinning and inner displacements and each slab's far face, which DFT holds as they are. r²SCAN+rVV10 in our DFT code (PAW, 480 eV, dipole correction) relaxed up to 6 Å on each side of the interface, and the same atoms of each slab alone, for up to three pairs of endings. The values are those of the pair with the highest work of separation less the cost of its two cuts, which is the potential's less what the bare slabs gain in DFT. Band edges are those of the unstrained bulk crystals in HSE06, plus any spin–orbit shift, lined up by the atoms' potentials in each slab's middle, and followed to the interface along any field there. The spin–orbit shifts of PbSe are HSE06's own, on that build. They're how far the whole zone's edges move, against the mean potential, when the coupling is turned on.", "check_against_measurements": {"summary": "The valence offsets were compared with published measurements on 103 pairs, whatever face was measured, and the conduction offsets on 40, many of them derived from measured gaps. They were 0.91 and 0.93 eV off (root mean square). Half of the valence offsets were within 0.38 eV, but 19 missed by over 1 eV, and the worst by 3.9 eV. Sorted afterwards, those with a face that is said to be made neutral by a partly filled plane, or with a warning of a field, did no better than predicting no change, and those with a gap of over 6 eV were about 1.2 eV off. The work and the dipole are unchecked. About a fifth of the library was added after this comparison: most of its magnets, ordered alloys and semimetals, every crystal of over 24 atoms, and those with Pr, Nd or a noble gas.", "properties": {"valence offset": {"bar": "missed, with a mean error in a change of 0.92 eV, against a bar of 0.35 and 1.76 for predicting no change", "least_change_taken_as_resolved": "0.95 eV"}, "conduction offset": {"bar": "missed, with a mean error in a change of 0.70 eV, against a bar of 0.35 and 1.42 for predicting no change", "least_change_taken_as_resolved": "0.95 eV"}}}, "known_limit": "Our DFT code often warns that a k-mesh, which is shifted off Γ, lacks the crystal's symmetry. For 107 bulk crystals with that warning, the HSE06 gaps were within 0.1 eV of VASP's. Its effect on the slabs is untested.", "warnings": ["Nothing tests how far the two crystals would react in time, or whether this interface could be grown. Other faces, endings or oxygen contents can give very different values."], "caution": "Some of these results are doubtful; see the notes after them.", "substrate": {"formula": "PbSe", "space_group": "Fm-3m", "lattice_lengths_A": [6.145, 6.145, 6.145], "face": "(111)", "cells_in_the_ending": 2, "outer_planes_before_relaxing": "Pb, Se₂ at 1.8 Å", "on_the_relaxed_bare_face": "each element's outermost atom lies at a depth of 0.0 Å for Pb and 1.3 Å for Se", "hse06_gap_eV": 0.15, "r2scan_rvv10_gap_without_spin_orbit_coupling_eV": 0.57, "spin_orbit_coupling_included": true, "bare_ionisation_energy_eV": 4.07, "bare_electron_affinity_eV": 3.92}, "film": {"formula": "FeSi2", "space_group": "Cmce", "lattice_lengths_A": [9.8, 7.695, 7.743], "face": "(110)", "cells_in_the_ending": 1, "outer_planes_before_relaxing": "Si₂, FeSi₂ at 0.5 Å, Fe at 0.8 Å, Fe₂Si at 1.4 Å", "on_the_relaxed_bare_face": "each element's outermost atom lies at a depth of 0.0 Å for Si and 0.5 Å for Fe", "note": "The lattice lengths are the unstrained crystal's, and the bare levels the strained film's.", "hse06_gap_eV": 1.61, "r2scan_rvv10_gap_without_spin_orbit_coupling_eV": 0.97, "spin_orbit_coupling_included": false, "bare_ionisation_energy_eV": 5.43, "bare_electron_affinity_eV": 3.82}, "fit": "2 cells of FeSi₂(110) on 6 of PbSe(111), with [001] along [11-2], in 98.1 Å² and 276 atoms; the film is strained by +4.6% and −2.8% in the plane and −0.3% along its normal", "values": {"valence_offset_eV": -0.26, "conduction_offset_eV": 1.2, "work_of_separation_J_per_m2": 0.62, "shortest_distance_across_A": 2.33, "interface_dipole_eV": 1.1, "alignment": "straddling (type I), with the lower conduction edge in PbSe and the higher valence edge in PbSe"}, "standard_errors": {}, "definitions": {"valence_offset_eV": "The film's valence edge less the substrate's.", "conduction_offset_eV": "The film's conduction edge less the substrate's.", "work_of_separation_J_per_m2": "The energy to part the interface into two relaxed slabs, with the film still strained.", "shortest_distance_across_A": "The shortest distance between an atom of the substrate and one of the film.", "interface_dipole_eV": "How far joining raises the film's levels against the substrate's, from where a common vacuum level puts them."}, "search": ["the learned potential PET-MAD, with D3's dispersion, relaxed 32 placings, and has a work of separation of 0.70 J/m² for this one", "PbSe(111) is made neutral by a partly filled outer plane, and ends, before relaxing and in 2 cells of its face, in Pb, Se₂ at 1.8 Å", "FeSi₂ ends, before relaxing and in one cell of its face, in Si₂, FeSi₂ at 0.5 Å, Fe at 0.8 Å, Fe₂Si at 1.4 Å"], "other_endings": [], "bonding": "shortest distance across 2.33 Å (Si–Se, the film's atom first); contacts within 1.17 times their covalent radii and 0.7 Å of both atoms' shortest: Si–Se 1.0 per nm² at 2.33 Å, Fe–Pb 2.0 per nm² at 2.69–2.78 Å, Si–Pb 1.0 per nm² at 2.90 Å", "structure": {"cell_A": [[-6.518, -3.763, 0.0], [6.518, -11.289, 0.0], [0.0, 0.0, 64.0]], "symbols": "Pb Se Se Pb Pb Se Se Pb Pb Se Se Pb Pb Se Se Pb Pb Se Se Pb Pb Se Se Pb Pb Se Se Pb Pb Se Se Pb Pb Se Se Pb Pb Se Se Pb Pb Se Se Pb Pb Se Se Pb Pb Se Se Pb Pb Se Se Pb Pb Se Se Pb Pb Se Se Pb Pb Se Se Pb Pb Se Se Pb Pb Se Se Pb Pb Se Se Pb Pb Se Se Pb Si Si Si Si Fe Fe Fe Fe Si Si Si Si Si Si Si Si Fe Fe Fe Fe Si Si Si Si Si Si Si Si Fe Fe Fe Fe Si Si Si Si Si Si Si Si Fe Fe Fe Fe Si Si Si Si Si Si Si Si Fe Fe Fe Fe Si Si Si Si Si Si Si Si Fe Fe Fe Fe Si Si Si Si Si Si Si Si Fe Fe Fe Fe Si Si Si Si Si Si Si Si Fe Fe Fe Fe Si Si Si Si Si Si Si Si Fe Fe Fe Fe Si Si Si Si Si Si Si Si Fe Fe Fe Fe Si Si Si Si Si Si Si Si Fe Fe Fe Fe Si Si Si Si Si Si Si Si Fe Fe Fe Fe Si Si Si Si Si Si Si Si Fe Fe Fe Fe Si Si Si Si Si Si Si Si Fe Fe Fe Fe Si Si Si Si Si Si Si Si Fe Fe Fe Fe Si Si Si Si Si Si Si Si Fe Fe Fe Fe Si Si Si Si", "substrate_atoms": 84, "positions_from_the_learned_potential_A": [[2.07, -8.84, 7.42], [0.06, -9.99, 8.92], [2.08, -6.32, 8.8], [4.33, -7.54, 10.74], [-0.06, -7.55, 10.6], [2.23, -8.75, 12.49], [-2.22, -8.81, 12.42], [-0.0, -10.03, 14.23], [2.17, -6.27, 14.23], [4.35, -7.53, 16.01], [-0.0, -7.53, 16.01], [2.17, -8.78, 17.78], [-2.17, -8.78, 17.78], [-0.0, -10.03, 19.56], [2.17, -6.27, 19.56], [4.35, -7.53, 21.33], [-0.0, -7.53, 21.33], [2.17, -8.78, 23.1], [-2.17, -8.78, 23.1], [-0.0, -10.03, 24.88], [2.17, -6.27, 24.88], [-2.13, -11.3, 26.61], [0.12, -7.59, 26.65], [2.11, -8.7, 28.59], [-2.25, -8.8, 28.46], [-0.13, -9.95, 30.09], [2.21, -6.24, 30.1], [0.1, -7.44, 31.73], [-0.1, -5.08, 7.42], [-2.11, -6.23, 8.92], [-0.09, -2.56, 8.8], [2.16, -3.78, 10.74], [-2.23, -3.79, 10.6], [0.05, -4.98, 12.49], [-4.4, -5.05, 12.42], [-2.17, -6.27, 14.23], [-0.0, -2.51, 14.23], [2.17, -3.76, 16.01], [-2.17, -3.76, 16.01], [-0.0, -5.02, 17.78], [-4.35, -5.02, 17.78], [-2.17, -6.27, 19.56], [-0.0, -2.51, 19.56], [2.17, -3.76, 21.33], [-2.17, -3.76, 21.33], [-0.0, -5.02, 23.1], [-4.35, -5.02, 23.1], [-2.17, -6.27, 24.88], [-0.0, -2.51, 24.88], [-4.32, -7.51, 26.51], [-2.2, -3.65, 26.68], [0.07, -5.01, 28.51], [-4.35, -5.12, 28.45], [-2.16, -6.26, 30.11], [0.04, -2.55, 30.16], [-2.0, -3.8, 31.69], [-2.28, -1.32, 7.42], [2.24, -13.75, 8.92], [4.26, -10.09, 8.8], [-0.01, -0.01, 10.74], [2.11, -11.32, 10.6], [4.4, -12.51, 12.49], [-0.05, -12.57, 12.42], [2.17, -13.8, 14.23], [4.35, -10.03, 14.23], [-0.0, -0.0, 16.01], [2.17, -11.29, 16.01], [-2.17, -1.25, 17.78], [-0.0, -12.54, 17.78], [2.17, -13.8, 19.56], [4.35, -10.03, 19.56], [-0.0, -0.0, 21.33], [2.17, -11.29, 21.33], [-2.17, -1.25, 23.1], [-0.0, -12.54, 23.1], [-4.35, -2.51, 24.88], [4.35, -10.03, 24.88], [-0.01, -15.03, 26.6], [2.08, -11.36, 26.65], [-2.1, -1.35, 28.63], [0.08, -12.52, 28.27], [-4.3, -2.7, 30.11], [3.86, -10.4, 31.45], [1.4, -11.82, 31.81], [-1.68, -10.41, 56.58], [2.06, -4.54, 56.55], [-1.07, -6.64, 56.42], [2.06, -8.64, 56.28], [-3.37, -6.34, 56.04], [-0.19, -8.86, 55.89], [2.8, -6.53, 55.54], [0.16, -4.95, 55.4], [-2.4, -8.41, 55.31], [4.23, -8.45, 55.11], [1.16, -10.47, 54.87], [0.73, -7.1, 54.74], [-3.43, -6.7, 53.75], [-0.54, -8.95, 53.64], [2.8, -7.23, 53.37], [-0.27, -5.34, 53.21], [-2.85, -8.87, 53.07], [1.03, -3.49, 52.92], [0.77, -10.57, 52.53], [0.68, -7.46, 52.37], [-1.49, -10.77, 52.27], [-1.59, -7.14, 52.11], [1.78, -5.43, 51.82], [2.29, -9.06, 51.75], [-2.44, -9.0, 50.74], [1.31, -3.24, 50.64], [-1.84, -5.28, 50.37], [1.32, -7.3, 50.21], [-0.85, -10.61, 50.1], [-0.93, -7.49, 49.94], [2.06, -5.17, 49.53], [2.68, -9.19, 49.39], [-3.16, -7.09, 49.27], [3.55, -7.08, 49.1], [0.37, -9.13, 48.83], [-0.0, -5.72, 48.74], [-0.93, -11.0, 47.72], [-1.3, -7.6, 47.63], [2.04, -5.9, 47.35], [2.23, -9.63, 47.2], [-3.61, -7.53, 47.08], [3.53, -7.78, 46.92], [0.0, -9.23, 46.52], [-0.09, -6.11, 46.36], [-2.25, -9.43, 46.25], [-2.35, -5.8, 46.09], [1.02, -4.08, 45.81], [1.51, -7.72, 45.72], [-3.22, -7.67, 44.7], [3.8, -7.54, 44.61], [0.65, -9.58, 44.34], [0.54, -5.96, 44.17], [-1.62, -9.27, 44.06], [-1.7, -6.16, 43.91], [1.29, -3.83, 43.5], [1.9, -7.85, 43.35], [-0.67, -11.4, 43.23], [2.77, -5.74, 43.07], [-0.4, -7.79, 42.8], [-0.77, -4.38, 42.71], [-1.7, -9.67, 41.69], [-2.07, -6.26, 41.6], [1.27, -4.56, 41.32], [1.46, -8.29, 41.16], [-4.39, -6.2, 41.04], [2.76, -6.45, 40.89], [-0.77, -7.89, 40.48], [-0.86, -4.77, 40.33], [-3.02, -8.09, 40.22], [0.13, -10.1, 40.05], [3.5, -8.39, 39.78], [0.74, -6.38, 39.69], [-3.99, -6.32, 38.68], [3.04, -6.19, 38.6], [-0.12, -8.24, 38.32], [-0.23, -4.62, 38.15], [-2.39, -7.92, 38.06], [0.78, -10.46, 37.9], [3.78, -8.14, 37.51], [1.14, -6.51, 37.35], [-1.43, -10.05, 37.23], [2.01, -4.39, 37.06], [-1.17, -6.43, 36.79], [1.72, -8.7, 36.7], [-2.45, -8.3, 35.71], [0.42, -10.57, 35.59], [3.8, -8.85, 35.33], [0.68, -6.99, 35.16], [-1.87, -10.47, 35.05], [2.01, -5.1, 34.91], [-1.52, -6.54, 34.52], [1.65, -9.05, 34.39], [-3.77, -6.75, 34.14], [-0.66, -8.82, 34.09], [2.74, -7.1, 33.89], [-0.01, -5.0, 33.9], [-4.94, -4.76, 56.58], [5.32, -10.18, 56.55], [2.19, -12.29, 56.42], [-1.2, -2.99, 56.28], [-0.11, -11.99, 56.04], [-3.44, -3.22, 55.89], [-0.46, -0.89, 55.54], [3.42, -10.6, 55.4], [0.86, -14.06, 55.31], [0.97, -2.81, 55.11], [-2.1, -4.82, 54.87], [3.99, -12.74, 54.74], [-0.17, -12.34, 53.75], [-3.8, -3.31, 53.64], [-0.46, -1.59, 53.37], [2.99, -10.98, 53.21], [0.41, -14.52, 53.07], [4.29, -9.13, 52.92], [-2.49, -4.92, 52.53], [-2.58, -1.82, 52.37], [-4.74, -5.12, 52.27], [1.67, -12.79, 52.11], [5.04, -11.07, 51.82], [-0.97, -3.41, 51.75], [-5.7, -3.36, 50.74], [4.57, -8.88, 50.64], [1.42, -10.92, 50.37], [-1.94, -1.66, 50.21], [-4.11, -4.97, 50.1], [2.33, -13.14, 49.94], [5.32, -10.82, 49.53], [-0.58, -3.55, 49.39], [0.1, -12.74, 49.27], [0.29, -1.43, 49.1], [-2.89, -3.48, 48.83], [3.26, -11.36, 48.74], [-4.19, -5.36, 47.72], [1.96, -13.24, 47.63], [5.3, -11.54, 47.35], [-1.03, -3.98, 47.2], [-0.35, -13.18, 47.08], [0.27, -2.14, 46.92], [-3.26, -3.58, 46.52], [3.17, -11.76, 46.36], [-5.51, -3.78, 46.25], [0.91, -11.44, 46.09], [4.28, -9.73, 45.81], [-1.75, -2.07, 45.72], [0.04, -13.31, 44.7], [0.54, -1.9, 44.61], [-2.61, -3.94, 44.34], [3.8, -11.61, 44.17], [-4.88, -3.63, 44.06], [1.55, -11.8, 43.91], [4.55, -9.48, 43.5], [-1.36, -2.21, 43.35], [-3.93, -5.75, 43.23], [6.03, -11.38, 43.07], [-3.66, -2.14, 42.8], [2.48, -10.03, 42.71], [-4.96, -4.02, 41.69], [1.19, -11.9, 41.6], [4.53, -10.2, 41.32], [-1.8, -2.64, 41.16], [-1.13, -11.84, 41.04], [-0.5, -0.8, 40.89], [2.49, -13.53, 40.48], [2.4, -10.42, 40.33], [0.24, -13.73, 40.22], [-3.12, -4.46, 40.05], [0.24, -2.75, 39.78], [4.0, -12.02, 39.69], [-0.72, -11.97, 38.69], [-0.22, -0.55, 38.59], [-3.37, -2.59, 38.31], [3.04, -10.26, 38.16], [0.88, -13.56, 38.06], [-2.48, -4.82, 37.88], [0.52, -2.49, 37.49], [4.4, -12.15, 37.34], [-4.69, -4.41, 37.21], [5.28, -10.03, 37.08], [2.1, -12.07, 36.8], [-1.54, -3.04, 36.66], [0.82, -13.93, 35.71], [-2.85, -4.92, 35.55], [0.58, -3.16, 35.31], [3.93, -12.57, 35.1], [-5.11, -4.79, 35.02], [5.29, -10.75, 34.95], [1.74, -12.15, 34.49], [-1.61, -3.4, 34.32], [-0.54, -12.4, 34.26], [-3.94, -3.07, 34.05], [-0.51, -1.42, 33.89], [3.33, -10.58, 33.71]], "relaxed_positions_A": [[2.07, -8.84, 7.42], [0.06, -9.99, 8.92], [2.08, -6.32, 8.8], [4.33, -7.54, 10.74], [-0.06, -7.55, 10.6], [2.23, -8.75, 12.49], [-2.22, -8.81, 12.42], [0.0, -10.03, 14.23], [2.17, -6.27, 14.23], [4.35, -7.53, 16.01], [0.0, -7.53, 16.01], [2.17, -8.78, 17.78], [-2.17, -8.78, 17.78], [0.0, -10.03, 19.56], [2.17, -6.27, 19.56], [4.35, -7.53, 21.33], [0.0, -7.53, 21.33], [2.17, -8.78, 23.1], [-2.17, -8.78, 23.1], [0.0, -10.03, 24.88], [2.17, -6.27, 24.88], [-2.14, -11.31, 26.65], [0.11, -7.6, 26.67], [2.12, -8.71, 28.6], [-2.24, -8.79, 28.4], [-0.16, -9.94, 30.07], [2.21, -6.21, 30.08], [0.14, -7.46, 31.65], [-0.1, -5.08, 7.42], [-2.11, -6.23, 8.92], [-0.09, -2.56, 8.8], [2.16, -3.78, 10.74], [-2.23, -3.79, 10.6], [0.05, -4.98, 12.49], [-4.4, -5.05, 12.42], [-2.17, -6.27, 14.23], [0.0, -2.51, 14.23], [2.17, -3.76, 16.01], [-2.17, -3.76, 16.01], [0.0, -5.02, 17.78], [-4.35, -5.02, 17.78], [-2.17, -6.27, 19.56], [0.0, -2.51, 19.56], [2.17, -3.76, 21.33], [-2.17, -3.76, 21.33], [0.0, -5.02, 23.1], [-4.35, -5.02, 23.1], [-2.17, -6.27, 24.88], [0.0, -2.51, 24.88], [-4.32, -7.5, 26.55], [-2.21, -3.65, 26.7], [0.06, -5.01, 28.49], [-4.36, -5.1, 28.39], [-2.12, -6.26, 30.15], [0.03, -2.55, 30.16], [-2.02, -3.8, 31.63], [-2.28, -1.32, 7.42], [2.24, -13.75, 8.92], [4.26, -10.09, 8.8], [-0.01, -0.01, 10.74], [2.11, -11.32, 10.6], [4.4, -12.51, 12.49], [-0.05, -12.57, 12.42], [2.17, -13.8, 14.23], [4.35, -10.03, 14.23], [0.0, 0.0, 16.01], [2.17, -11.29, 16.01], [-2.17, -1.25, 17.78], [0.0, -12.54, 17.78], [2.17, -13.8, 19.56], [4.35, -10.03, 19.56], [0.0, 0.0, 21.33], [2.17, -11.29, 21.33], [-2.17, -1.25, 23.1], [0.0, -12.54, 23.1], [-4.35, -2.51, 24.88], [4.35, -10.03, 24.88], [-0.02, -15.05, 26.64], [2.08, -11.35, 26.67], [-2.12, -1.34, 28.61], [0.03, -12.49, 28.25], [-4.24, -2.75, 30.21], [3.73, -10.39, 31.37], [1.3, -11.84, 31.74], [-1.68, -10.4, 56.58], [2.06, -4.54, 56.56], [-1.07, -6.64, 56.42], [2.05, -8.63, 56.28], [-3.37, -6.34, 56.04], [-0.19, -8.86, 55.89], [2.8, -6.53, 55.54], [0.16, -4.95, 55.4], [-2.4, -8.41, 55.32], [4.23, -8.45, 55.12], [1.16, -10.46, 54.88], [0.73, -7.09, 54.74], [-3.43, -6.69, 53.75], [-0.54, -8.95, 53.64], [2.8, -7.23, 53.37], [-0.27, -5.34, 53.21], [-2.85, -8.87, 53.08], [1.03, -3.48, 52.92], [0.77, -10.56, 52.53], [0.67, -7.46, 52.37], [-1.49, -10.76, 52.28], [-1.59, -7.14, 52.11], [1.78, -5.42, 51.83], [2.28, -9.05, 51.76], [-2.45, -9.0, 50.74], [1.31, -3.23, 50.65], [-1.84, -5.27, 50.38], [1.32, -7.3, 50.21], [-0.85, -10.61, 50.1], [-0.93, -7.49, 49.95], [2.06, -5.17, 49.53], [2.67, -9.19, 49.39], [-3.16, -7.09, 49.27], [3.54, -7.07, 49.11], [0.37, -9.12, 48.84], [-0.0, -5.72, 48.74], [-0.93, -11.0, 47.73], [-1.3, -7.59, 47.63], [2.04, -5.89, 47.36], [2.23, -9.62, 47.2], [-3.61, -7.53, 47.08], [3.53, -7.78, 46.93], [0.0, -9.22, 46.52], [-0.09, -6.11, 46.37], [-2.25, -9.42, 46.26], [-2.35, -5.8, 46.09], [1.01, -4.08, 45.81], [1.51, -7.71, 45.72], [-3.22, -7.66, 44.7], [3.79, -7.54, 44.61], [0.64, -9.58, 44.34], [0.54, -5.96, 44.18], [-1.62, -9.27, 44.07], [-1.71, -6.15, 43.91], [1.29, -3.83, 43.5], [1.9, -7.85, 43.36], [-0.67, -11.39, 43.24], [2.77, -5.73, 43.07], [-0.41, -7.78, 42.8], [-0.78, -4.38, 42.71], [-1.7, -9.66, 41.69], [-2.07, -6.25, 41.6], [1.27, -4.55, 41.32], [1.45, -8.29, 41.16], [-4.39, -6.19, 41.05], [2.76, -6.44, 40.89], [-0.77, -7.88, 40.49], [-0.86, -4.77, 40.33], [-3.02, -8.08, 40.22], [0.13, -10.1, 40.06], [3.5, -8.39, 39.78], [0.74, -6.38, 39.69], [-4.0, -6.32, 38.68], [3.03, -6.18, 38.59], [-0.12, -8.24, 38.31], [-0.23, -4.6, 38.14], [-2.39, -7.9, 38.04], [0.78, -10.46, 37.88], [3.77, -8.13, 37.48], [1.15, -6.51, 37.32], [-1.44, -10.04, 37.22], [1.99, -4.36, 37.04], [-1.18, -6.42, 36.77], [1.71, -8.7, 36.67], [-2.48, -8.29, 35.69], [0.39, -10.56, 35.56], [3.79, -8.86, 35.27], [0.67, -7.0, 35.13], [-1.9, -10.48, 35.05], [2.0, -5.12, 34.88], [-1.54, -6.55, 34.5], [1.64, -9.1, 34.35], [-3.78, -6.72, 34.13], [-0.69, -8.81, 34.08], [2.72, -7.11, 33.88], [-0.01, -5.03, 33.88], [-4.94, -4.76, 56.58], [5.32, -10.18, 56.56], [2.19, -12.28, 56.42], [-1.2, -2.99, 56.28], [-0.11, -11.98, 56.04], [-3.45, -3.22, 55.89], [-0.46, -0.88, 55.54], [3.42, -10.6, 55.4], [0.86, -14.06, 55.32], [0.97, -2.81, 55.12], [-2.1, -4.82, 54.88], [3.99, -12.74, 54.74], [-0.17, -12.34, 53.75], [-3.8, -3.31, 53.64], [-0.46, -1.59, 53.37], [2.99, -10.98, 53.21], [0.41, -14.51, 53.08], [4.29, -9.13, 52.92], [-2.49, -4.92, 52.53], [-2.59, -1.82, 52.37], [-4.75, -5.12, 52.28], [1.67, -12.78, 52.11], [5.03, -11.07, 51.83], [-0.97, -3.41, 51.76], [-5.7, -3.36, 50.74], [4.57, -8.88, 50.65], [1.42, -10.92, 50.38], [-1.94, -1.65, 50.21], [-4.11, -4.96, 50.1], [2.33, -13.14, 49.95], [5.32, -10.81, 49.53], [-0.58, -3.54, 49.39], [0.1, -12.73, 49.27], [0.28, -1.43, 49.11], [-2.89, -3.48, 48.84], [3.26, -11.36, 48.74], [-4.19, -5.36, 47.73], [1.96, -13.24, 47.63], [5.3, -11.54, 47.36], [-1.03, -3.98, 47.2], [-0.36, -13.18, 47.08], [0.27, -2.14, 46.93], [-3.26, -3.58, 46.52], [3.17, -11.75, 46.37], [-5.51, -3.78, 46.26], [0.91, -11.44, 46.09], [4.27, -9.73, 45.81], [-1.75, -2.07, 45.72], [0.04, -13.31, 44.7], [0.54, -1.9, 44.61], [-2.61, -3.93, 44.34], [3.8, -11.6, 44.18], [-4.88, -3.63, 44.07], [1.55, -11.8, 43.91], [4.54, -9.47, 43.5], [-1.36, -2.2, 43.36], [-3.93, -5.75, 43.24], [6.03, -11.38, 43.07], [-3.66, -2.14, 42.8], [2.48, -10.02, 42.71], [-4.96, -4.02, 41.69], [1.19, -11.9, 41.6], [4.53, -10.2, 41.32], [-1.8, -2.64, 41.16], [-1.13, -11.84, 41.05], [-0.5, -0.8, 40.89], [2.49, -13.53, 40.49], [2.4, -10.41, 40.33], [0.24, -13.73, 40.22], [-3.13, -4.46, 40.06], [0.24, -2.74, 39.78], [4.0, -12.02, 39.69], [-0.74, -11.97, 38.69], [-0.23, -0.54, 38.58], [-3.37, -2.59, 38.3], [3.04, -10.25, 38.15], [0.88, -13.54, 38.04], [-2.48, -4.8, 37.86], [0.51, -2.48, 37.46], [4.41, -12.15, 37.3], [-4.69, -4.39, 37.19], [5.26, -10.01, 37.04], [2.1, -12.06, 36.77], [-1.55, -3.04, 36.63], [0.81, -13.92, 35.69], [-2.86, -4.92, 35.52], [0.57, -3.17, 35.26], [3.93, -12.57, 35.06], [-5.13, -4.79, 35.02], [5.29, -10.73, 34.88], [1.73, -12.12, 34.48], [-1.62, -3.42, 34.26], [-0.55, -12.37, 34.25], [-3.96, -3.08, 34.04], [-0.51, -1.41, 33.87], [3.33, -10.6, 33.66]], "largest_force_eV_per_A": 0.066}, "notes_on_the_results": {"warnings": ["PbSe's bare levels, and so the dipole, are those of its partly filled plane, and may be far from a real surface's. So may the line-up, where the crystals hardly bond.", "Spin–orbit coupling may close or invert PbSe's gap, so its edges may be out by a few tenths of an eV.", "Alone, the slab of FeSi₂ has states deep in its gap, as a face that isn't fully reconstructed does. Its bare levels, the dipole and the work may therefore be far from a real surface's, and so may the line-up where the crystals hardly bond.", "The joined cell has next to no gap in r²SCAN, so the offsets depend on how the states there are filled.", "The joined cell has rearranged, moving an atom of Se in PbSe by 1.4 Å, and another search could end elsewhere.", "The comparison with measurements had no search of the whole zone, and took every spin–orbit shift from r²SCAN, so it doesn't test how the edges of PbSe are found here."]}, "run_times": ["structure search with the learned potential PET-MAD and D3 (276 atoms): 502 s on 16 vCPUs (AMD EPYC).", "r²SCAN+rVV10 potentials and edges of a bulk crystal in our DFT code, 2 runs (2 to 24 atoms): 4 to 9 s each on 16 vCPUs (AMD EPYC).", "HSE06 band edges of a bulk crystal in our DFT code, 2 runs (2 to 24 atoms): 6 to 19 s each on 16 vCPUs (AMD EPYC).", "r²SCAN+rVV10 relaxation of a slab in our DFT code, 3 runs (84 to 276 atoms): 166 to 1,117 s each on 16 vCPUs (Intel Xeon).", "r²SCAN+rVV10 single point of a slab in our DFT code (276 atoms): 400 s on 60 vCPUs (Intel Xeon).", "r²SCAN+rVV10 single point of a slab in our DFT code, 2 runs (84 to 192 atoms): 118 to 290 s each on 16 vCPUs (Intel Xeon).", "HSE06 band edges of PbSe, at listed points and over the zone, in our DFT code (2 atoms): 9 s on 16 vCPUs (Intel Xeon).", "HSE06 band edges of PbSe over the zone, without and with spin–orbit coupling, each started from r²SCAN, in our DFT code (2 atoms): 41 s on 16 vCPUs (Intel Xeon).", "HSE06 band edges of FeSi₂, at listed points and over the zone, in our DFT code (24 atoms): 23 s on 16 vCPUs (AMD EPYC)."]}